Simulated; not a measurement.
{"series": "Thermal ALD from Cu(hfac)2 and AlH3(N(CH3)3)", "what_changes": "the film or its face", "about": "These values are gathered from the members' own records, and the series may have further members that aren't given here. A pair of members is compared in the methods that have both. The methods disagree on it if two put it in opposite orders, each by more than any stated margin, and it's otherwise too close to tell if one is within that margin. Signs are counted likewise. A percentage is null where the mean size is within the margin. Agreement between methods doesn't show that they're right.", "quantities": [{"quantity": "the lowest temperature at which one dose of the precursor by itself leaves a C atom a nm² in broken ligands, in K", "methods_and_checks": ["Our own mean-field simulations of thermal ALD on one face of the film, every 25 °C from 50 to 650 °C, with rate constants from plane-wave DFT: rev-vdW-DF2's structures and vibrations, and each functional's single points. Doses are 10 Pa of the precursor for 2 s and 100 Pa of each co-reactant for 10 s. optB88-vdW is close kin to rev-vdW-DF2, and RPBE has no dispersion, which can give a molecule a false barrier to landing. The model has only the film's own surface and buries free carbon only where a quantity says so, so it can miss the decomposition that ends a real window. It assumes that by-products never return, so that an uphill cycle can run, that a dose of Si or B limits itself, and that just one layer of a compound film can react in a cycle, and mixes freely. It also assumes that H and a co-reactant's own species don't crowd the precursor's, though in DFT's layers they do. Many windows rest on that, so a note gives rev-vdW-DF2's value with shared crowding where it differs. Each cycle has its own list of steps, whose choice can change a carbon-bearing precursor's growth hundreds of times, and decide whether there is any. A full layer can jam, since a step's products need their whole size in it, which can give a false lack of growth. Growth can be very sensitive to those sizes: making one residue 7% smaller cut one cycle's a hundredfold, and giving fragments that differ only in H their own sizes, in place of one, moved some onsets by over 200 K, in several functionals alike. Growth counts as the film's where it's near its composition, the precursor doesn't go on depositing with its residues, and no one foreign solid stays favoured, with over one atom a nm² of its foreign elements on the face, through all the doses (in unlimited growth, the precursor's) of the last cycle, or of most of the last ones where they swing. One usually is after some dose, so a real film may be impure. Growth doesn't count as self-limited where a longer dose of the precursor, or of a co-reactant with Al or Zn, was found to raise the deposit steeply, to several layers. All four functionals put every checked deposition from a halide, a carbonyl or RuO4 too far uphill, by about half of its enthalpy's mean size, so a lack of growth, or etching, may be false even where they agree. This model missed our pass mark against published processes (70% of each outcome right, and temperatures within 50 K, better than guessing their median and 75% in order). So did an earlier version, whose cases guided its changes. It ran at its own doses, on flat faces, and is fitted to no case, but wasn't built blind to any. Growth counted, self-limited or not, at any temperature that the paper tried, unless one foreign solid stayed favoured. The figures are rev-vdW-DF2's. Its new cases are too few for a pass. Of 6 processes that grew the metal, it grew it in 3, but all of those are just old cases with one more dose. In 6 that grew an oxide or a nitride, it grew no metal, but nothing else either. For 7 precursors, its temperatures of decomposition were a mean 219 K from the published ones (42% of the absolute temperature; +162 K with its sign), or 120 K (23%; +40 K) if their carbon can become graphite, against 85 K for guessing their median. Many of the published ones are only upper bounds, and one is disputed. On the old cases, which are no test of the changes, it grew the metal in 19 of the 24 that did (RPBE in 4, and rev-vdW-DF2 in 2 if every adsorbate crowds every other), and wrongly in 3 of the 11 that didn't. It was off by 78 K (16%; +58 K) in 18 lowest reported temperatures of growth, against 47 K for guessing, and by 267 K (50%; +255 K) in 8 of decomposition, or 126 K (24%; +37 K) with graphite, against 86 K. Temperatures outside 50 to 650 °C count as those ends, and without graphite 9 of the 15 precursors didn't decompose below 650 °C. Most of the processes that grew the metal burn the ligands of Ru, Rh or Ir, and none confirms the model's growth from a chloride, or of a silicide or an aluminide. The model also missed our pass mark on published processes for Co, Cu, Ni, Pt, W and four nitrides, with no silicide or aluminide among them. They were listed beforehand, but the model was then changed after runs on closely related cycles, and a few weren't calculated. In rev-vdW-DF2 it grew the metal in 13 of 15 that did (7 if every adsorbate crowds every other, and 4 in RPBE), though two of those were only a Cu precursor's own decomposition. The count stayed at 13 until more of nitrogen's steps were added, which made it 14, but that came after these results had been seen, so the gain is no test. It grew the metal in just 2 of 12 more that had been set aside as poorer tests. It grew a conducting nitride in 2 of 10 that did, and only from 450 °C. Of 28 that gave an oxide, another nitride or nothing, it wrongly grew the conductor in 11 (4 with that crowding), and nothing in 14. With O₂ or O₃ as the only co-reactant, all 12 processes of Co, Cu, Ni and W really gave oxides, but it gave the metal in 7. It was off by a mean 122 K (23% of the absolute temperature; +89 K with its sign) in 11 lowest reported temperatures of growth, most of all on the nitrides, against 79 K for guessing their median. In 11 temperatures of decomposition, many only bounds and none on Cu or Ni, it was off by 264 K (51%; +264 K), or 135 K (26%; +84 K) with graphite, against 66 K. Those figures count as 650 °C the 2 that didn't grow below that, and the 7 that didn't decompose (1 with graphite)."], "members": [{"member": "Cu(111)", "note": "None up to 923 K in RPBE. As the precursor lands, a ligand already lets go of much of its hold on the metal, so its binding includes that, and its first barriers aren't those of the whole molecule. Whether a search finds such a form is partly chance, and can make similar precursors' binding differ by over 2 eV. The precursor's carbon has no sink in the model's main runs, so any that stays shuts the face, and limits the growth by assumption. A lack of deposition by the precursor alone, or a window's upper end, is therefore no sign that it's stable. In the other limit, if its carbon can also become graphite with no barrier, which may be too easy, the precursor alone still stops up to 650 °C in rev-vdW-DF2. Other residues, or fragments that don't reach bare C, can still shut the face, so that is no sign of stability either.", "rev-vdW-DF2": 373.0, "r²SCAN+rVV10": 373.0, "optB88-vdW": 398.0}, {"member": "η₂-CuAl(001)", "note": "Perhaps lower in rev-vdW-DF2, r²SCAN+rVV10, optB88-vdW and RPBE. As the precursor lands, a ligand already lets go of much of its hold on the metal, so its binding includes that, and its first barriers aren't those of the whole molecule. Whether a search finds such a form is partly chance, and can make similar precursors' binding differ by over 2 eV. The precursor's carbon has no sink in the model's main runs, so any that stays shuts the face, and limits the growth by assumption. A lack of deposition by the precursor alone, or a window's upper end, is therefore no sign that it's stable. In the other limit, if its carbon can also become graphite with no barrier, which may be too easy, the precursor alone still stops up to 650 °C in rev-vdW-DF2. Other residues, or fragments that don't reach bare C, can still shut the face, so that is no sign of stability either. Near or below the simulated amounts of F* and O*, DFT's layers rebuild the face or react, so their saturation is unsure, and a real face may go on reacting.", "rev-vdW-DF2": 323.0, "r²SCAN+rVV10": 323.0, "optB88-vdW": 323.0, "RPBE": 323.0}, {"member": "θ-CuAl₂(001)", "note": "Perhaps lower in rev-vdW-DF2, r²SCAN+rVV10, optB88-vdW and RPBE. As the precursor lands, a ligand already lets go of much of its hold on the metal, so its binding includes that, and its first barriers aren't those of the whole molecule. Whether a search finds such a form is partly chance, and can make similar precursors' binding differ by over 2 eV. The precursor's carbon has no sink in the model's main runs, so any that stays shuts the face, and limits the growth by assumption. A lack of deposition by the precursor alone, or a window's upper end, is therefore no sign that it's stable. In the other limit, if its carbon can also become graphite with no barrier, which may be too easy, the precursor alone still stops up to 650 °C in rev-vdW-DF2. Other residues, or fragments that don't reach bare C, can still shut the face, so that is no sign of stability either. Near or below the simulated amounts of F* and O*, DFT's layers rebuild the face or react, so their saturation is unsure, and a real face may go on reacting.", "rev-vdW-DF2": 323.0, "r²SCAN+rVV10": 323.0, "optB88-vdW": 323.0, "RPBE": 323.0}, {"member": "θ-CuAl₂(101)", "note": "Perhaps lower in rev-vdW-DF2, optB88-vdW and RPBE. As the precursor lands, a ligand already lets go of much of its hold on the metal, so its binding includes that, and its first barriers aren't those of the whole molecule. Whether a search finds such a form is partly chance, and can make similar precursors' binding differ by over 2 eV. The precursor's carbon has no sink in the model's main runs, so any that stays shuts the face, and limits the growth by assumption. A lack of deposition by the precursor alone, or a window's upper end, is therefore no sign that it's stable. In the other limit, if its carbon can also become graphite with no barrier, which may be too easy, the precursor alone still stops up to 650 °C in rev-vdW-DF2. Other residues, or fragments that don't reach bare C, can still shut the face, so that is no sign of stability either. In r²SCAN+rVV10 the equations couldn't be integrated at some temperatures up to 400 °C, which count as giving no growth. Near or below the simulated amounts of F* and O*, DFT's layers rebuild the face or react, so their saturation is unsure, and a real face may go on reacting.", "rev-vdW-DF2": 323.0, "r²SCAN+rVV10": 348.0, "optB88-vdW": 323.0, "RPBE": 323.0}], "agreement": {"margin": 25.0, "all methods but RPBE": {"on_each_member's_sign": {"agree": 4, "disagree": 0}, "on_each_pair's_order": {"agree": 2, "disagree": 0, "too_close_to_tell": 4}}, "all methods": {"on_each_member's_sign": {"agree": 4, "disagree": 0}, "on_each_pair's_order": {"agree": 2, "disagree": 0, "too_close_to_tell": 4}}, "r²SCAN+rVV10 against rev-vdW-DF2": {"on_each_member's_sign": {"agree": 4, "disagree": 0}, "on_each_pair's_order": {"agree": 2, "disagree": 0, "too_close_to_tell": 4}, "mean_difference": 6.25, "mean_absolute_difference_as_percent_of_the_mean_size": 1.9, "mean_absolute_difference_in_changes_between_members_as_percent_of_their_mean_size": null}, "optB88-vdW against rev-vdW-DF2": {"on_each_member's_sign": {"agree": 4, "disagree": 0}, "on_each_pair's_order": {"agree": 3, "disagree": 0, "too_close_to_tell": 3}, "mean_difference": 6.25, "mean_absolute_difference_as_percent_of_the_mean_size": 1.9, "mean_absolute_difference_in_changes_between_members_as_percent_of_their_mean_size": null}, "RPBE against rev-vdW-DF2": {"on_each_member's_sign": {"agree": 3, "disagree": 0}, "on_each_pair's_order": {"agree": 0, "disagree": 0, "too_close_to_tell": 3}, "mean_difference": 0.0, "mean_absolute_difference_as_percent_of_the_mean_size": 0.0, "mean_absolute_difference_in_changes_between_members_as_percent_of_their_mean_size": null}}}, {"quantity": "the width of the film's window of self-limited growth up to 400 °C, in K (25 for each temperature in it)", "methods_and_checks": ["Our own mean-field simulations of thermal ALD on one face of the film, every 25 °C from 50 to 650 °C, with rate constants from plane-wave DFT: rev-vdW-DF2's structures and vibrations, and each functional's single points. Doses are 10 Pa of the precursor for 2 s and 100 Pa of each co-reactant for 10 s. optB88-vdW is close kin to rev-vdW-DF2, and RPBE has no dispersion, which can give a molecule a false barrier to landing. The model has only the film's own surface and buries free carbon only where a quantity says so, so it can miss the decomposition that ends a real window. It assumes that by-products never return, so that an uphill cycle can run, that a dose of Si or B limits itself, and that just one layer of a compound film can react in a cycle, and mixes freely. It also assumes that H and a co-reactant's own species don't crowd the precursor's, though in DFT's layers they do. Many windows rest on that, so a note gives rev-vdW-DF2's value with shared crowding where it differs. Each cycle has its own list of steps, whose choice can change a carbon-bearing precursor's growth hundreds of times, and decide whether there is any. A full layer can jam, since a step's products need their whole size in it, which can give a false lack of growth. Growth can be very sensitive to those sizes: making one residue 7% smaller cut one cycle's a hundredfold, and giving fragments that differ only in H their own sizes, in place of one, moved some onsets by over 200 K, in several functionals alike. Growth counts as the film's where it's near its composition, the precursor doesn't go on depositing with its residues, and no one foreign solid stays favoured, with over one atom a nm² of its foreign elements on the face, through all the doses (in unlimited growth, the precursor's) of the last cycle, or of most of the last ones where they swing. One usually is after some dose, so a real film may be impure. Growth doesn't count as self-limited where a longer dose of the precursor, or of a co-reactant with Al or Zn, was found to raise the deposit steeply, to several layers. All four functionals put every checked deposition from a halide, a carbonyl or RuO4 too far uphill, by about half of its enthalpy's mean size, so a lack of growth, or etching, may be false even where they agree. This model missed our pass mark against published processes (70% of each outcome right, and temperatures within 50 K, better than guessing their median and 75% in order). So did an earlier version, whose cases guided its changes. It ran at its own doses, on flat faces, and is fitted to no case, but wasn't built blind to any. Growth counted, self-limited or not, at any temperature that the paper tried, unless one foreign solid stayed favoured. The figures are rev-vdW-DF2's. Its new cases are too few for a pass. Of 6 processes that grew the metal, it grew it in 3, but all of those are just old cases with one more dose. In 6 that grew an oxide or a nitride, it grew no metal, but nothing else either. For 7 precursors, its temperatures of decomposition were a mean 219 K from the published ones (42% of the absolute temperature; +162 K with its sign), or 120 K (23%; +40 K) if their carbon can become graphite, against 85 K for guessing their median. Many of the published ones are only upper bounds, and one is disputed. On the old cases, which are no test of the changes, it grew the metal in 19 of the 24 that did (RPBE in 4, and rev-vdW-DF2 in 2 if every adsorbate crowds every other), and wrongly in 3 of the 11 that didn't. It was off by 78 K (16%; +58 K) in 18 lowest reported temperatures of growth, against 47 K for guessing, and by 267 K (50%; +255 K) in 8 of decomposition, or 126 K (24%; +37 K) with graphite, against 86 K. Temperatures outside 50 to 650 °C count as those ends, and without graphite 9 of the 15 precursors didn't decompose below 650 °C. Most of the processes that grew the metal burn the ligands of Ru, Rh or Ir, and none confirms the model's growth from a chloride, or of a silicide or an aluminide. The model also missed our pass mark on published processes for Co, Cu, Ni, Pt, W and four nitrides, with no silicide or aluminide among them. They were listed beforehand, but the model was then changed after runs on closely related cycles, and a few weren't calculated. In rev-vdW-DF2 it grew the metal in 13 of 15 that did (7 if every adsorbate crowds every other, and 4 in RPBE), though two of those were only a Cu precursor's own decomposition. The count stayed at 13 until more of nitrogen's steps were added, which made it 14, but that came after these results had been seen, so the gain is no test. It grew the metal in just 2 of 12 more that had been set aside as poorer tests. It grew a conducting nitride in 2 of 10 that did, and only from 450 °C. Of 28 that gave an oxide, another nitride or nothing, it wrongly grew the conductor in 11 (4 with that crowding), and nothing in 14. With O₂ or O₃ as the only co-reactant, all 12 processes of Co, Cu, Ni and W really gave oxides, but it gave the metal in 7. It was off by a mean 122 K (23% of the absolute temperature; +89 K with its sign) in 11 lowest reported temperatures of growth, most of all on the nitrides, against 79 K for guessing their median. In 11 temperatures of decomposition, many only bounds and none on Cu or Ni, it was off by 264 K (51%; +264 K), or 135 K (26%; +84 K) with graphite, against 66 K. Those figures count as 650 °C the 2 that didn't grow below that, and the 7 that didn't decompose (1 with graphite)."], "members": [{"member": "Cu(111)", "note": "As the precursor lands, a ligand already lets go of much of its hold on the metal, so its binding includes that, and its first barriers aren't those of the whole molecule. Whether a search finds such a form is partly chance, and can make similar precursors' binding differ by over 2 eV. The precursor's carbon has no sink in the model's main runs, so any that stays shuts the face, and limits the growth by assumption. A lack of deposition by the precursor alone, or a window's upper end, is therefore no sign that it's stable. In the other limit, if its carbon can also become graphite with no barrier, which may be too easy, the precursor alone still stops up to 650 °C in rev-vdW-DF2. Other residues, or fragments that don't reach bare C, can still shut the face, so that is no sign of stability either.", "rev-vdW-DF2": 0.0, "r²SCAN+rVV10": 0.0, "optB88-vdW": 0.0, "RPBE": 0.0}, {"member": "η₂-CuAl(001)", "note": "As the precursor lands, a ligand already lets go of much of its hold on the metal, so its binding includes that, and its first barriers aren't those of the whole molecule. Whether a search finds such a form is partly chance, and can make similar precursors' binding differ by over 2 eV. The precursor's carbon has no sink in the model's main runs, so any that stays shuts the face, and limits the growth by assumption. A lack of deposition by the precursor alone, or a window's upper end, is therefore no sign that it's stable. In the other limit, if its carbon can also become graphite with no barrier, which may be too easy, the precursor alone still stops up to 650 °C in rev-vdW-DF2. Other residues, or fragments that don't reach bare C, can still shut the face, so that is no sign of stability either. No calculated solid limits how fast AlH3 can leave, so that volatility is assumed. Near or below the simulated amounts of F* and O*, DFT's layers rebuild the face or react, so their saturation is unsure, and a real face may go on reacting.", "rev-vdW-DF2": 0.0, "r²SCAN+rVV10": 0.0, "optB88-vdW": 0.0, "RPBE": 0.0}, {"member": "θ-CuAl₂(001)", "note": "As the precursor lands, a ligand already lets go of much of its hold on the metal, so its binding includes that, and its first barriers aren't those of the whole molecule. Whether a search finds such a form is partly chance, and can make similar precursors' binding differ by over 2 eV. The precursor's carbon has no sink in the model's main runs, so any that stays shuts the face, and limits the growth by assumption. A lack of deposition by the precursor alone, or a window's upper end, is therefore no sign that it's stable. In the other limit, if its carbon can also become graphite with no barrier, which may be too easy, the precursor alone still stops up to 650 °C in rev-vdW-DF2. Other residues, or fragments that don't reach bare C, can still shut the face, so that is no sign of stability either. Near or below the simulated amounts of F* and O*, DFT's layers rebuild the face or react, so their saturation is unsure, and a real face may go on reacting.", "rev-vdW-DF2": 0.0, "r²SCAN+rVV10": 0.0, "optB88-vdW": 0.0, "RPBE": 0.0}, {"member": "θ-CuAl₂(101)", "note": "As the precursor lands, a ligand already lets go of much of its hold on the metal, so its binding includes that, and its first barriers aren't those of the whole molecule. Whether a search finds such a form is partly chance, and can make similar precursors' binding differ by over 2 eV. The precursor's carbon has no sink in the model's main runs, so any that stays shuts the face, and limits the growth by assumption. A lack of deposition by the precursor alone, or a window's upper end, is therefore no sign that it's stable. In the other limit, if its carbon can also become graphite with no barrier, which may be too easy, the precursor alone still stops up to 650 °C in rev-vdW-DF2. Other residues, or fragments that don't reach bare C, can still shut the face, so that is no sign of stability either. In r²SCAN+rVV10 the equations couldn't be integrated at some temperatures up to 400 °C, which count as giving no growth. Near or below the simulated amounts of F* and O*, DFT's layers rebuild the face or react, so their saturation is unsure, and a real face may go on reacting.", "rev-vdW-DF2": 0.0, "r²SCAN+rVV10": 0.0, "optB88-vdW": 0.0, "RPBE": 0.0}], "agreement": {"margin": 25.0, "all methods but RPBE": {"on_each_member's_sign": {"agree": 0, "disagree": 0, "too_close_to_tell": 4}, "on_each_pair's_order": {"agree": 0, "disagree": 0, "too_close_to_tell": 6}}, "all methods": {"on_each_member's_sign": {"agree": 0, "disagree": 0, "too_close_to_tell": 4}, "on_each_pair's_order": {"agree": 0, "disagree": 0, "too_close_to_tell": 6}}, "r²SCAN+rVV10 against rev-vdW-DF2": {"on_each_member's_sign": {"agree": 0, "disagree": 0, "too_close_to_tell": 4}, "on_each_pair's_order": {"agree": 0, "disagree": 0, "too_close_to_tell": 6}, "mean_difference": 0.0, "mean_absolute_difference_as_percent_of_the_mean_size": null, "mean_absolute_difference_in_changes_between_members_as_percent_of_their_mean_size": null}, "optB88-vdW against rev-vdW-DF2": {"on_each_member's_sign": {"agree": 0, "disagree": 0, "too_close_to_tell": 4}, "on_each_pair's_order": {"agree": 0, "disagree": 0, "too_close_to_tell": 6}, "mean_difference": 0.0, "mean_absolute_difference_as_percent_of_the_mean_size": null, "mean_absolute_difference_in_changes_between_members_as_percent_of_their_mean_size": null}, "RPBE against rev-vdW-DF2": {"on_each_member's_sign": {"agree": 0, "disagree": 0, "too_close_to_tell": 4}, "on_each_pair's_order": {"agree": 0, "disagree": 0, "too_close_to_tell": 6}, "mean_difference": 0.0, "mean_absolute_difference_as_percent_of_the_mean_size": null, "mean_absolute_difference_in_changes_between_members_as_percent_of_their_mean_size": null}}}]}